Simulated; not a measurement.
{"formula": "Ti5C4O", "space_group": "C2/m", "property": "plasma frequency and Fermi velocity", "method": {"name": "r²SCAN", "program": "The DFT code and BoltzTraP2 26.3.1", "known_error": "In our tests on 28 metals, its plasma frequencies missed the measured ones by 13% in the median and were mostly too high, most of all in the magnets Fe and FeSn, at 1.7 and 2.6 times the measured."}, "notes": ["BoltzTraP2 interpolated the bands from 1528 irreducible k-points. The sums over the Fermi surface are at 300 K, without spin–orbit coupling. The plasma frequency is Drude's, unscreened. All electrons are taken to have one mean free path λ, which isn't calculated. Correlations that make electrons heavier are left out."], "values": {"plasma_frequency_eV": 4.52, "rms_fermi_velocity_1e5_m_per_s": 5.08, "resistivity_times_mean_free_path_1e-16_ohm_m2": 12.9, "lowest_plasma_frequency_eV": 4.23, "highest_plasma_frequency_eV": 4.74, "resistivity_times_mean_free_path_along_best_axis_1e-16_ohm_m2": 11.6, "resistivity_times_mean_free_path_along_worst_axis_1e-16_ohm_m2": 14.7}, "structure": {"cell": {"a": 10.122, "b": 3.048, "c": 7.486, "beta": 119.38}, "sites": [["Ti", "2a", 0, 0, 0], ["Ti", "4i", 0.2026, 0, 0.8066], ["Ti", "4i", 0.3961, 0, 0.6082], ["C", "4i", 0.201, 0, 0.3036], ["C", "4i", 0.3999, 0, 0.1024], ["O", "2c", 0, 0, 0.5]], "relaxed_in": "r²SCAN", "starting_structure": "a guess, made by putting other elements into another crystal's structure, and relaxing or resizing it with learned potentials"}, "ground_state": {"method": "r²SCAN", "program": "dft", "energy_above_hull_meV_per_atom": 7, "magnetic_order": "none"}, "notes_on_the_results": {"notes": ["The plasma frequency is 4.74 eV at 14° from a, 4.56 along b and 4.23 at 14° from the normal to the ab plane, with a root mean square of 4.52.", "The resistivity times λ is 11.6 × 10⁻¹⁶ Ω m² along a, 12.7 along b and 14.7 normal to the ab plane, with a harmonic mean of 12.9."]}, "run_times": {"this_property": ["r²SCAN single point with band energies, 5 runs (10 atoms, 432 k-points): from 8 s (bands at 198 k-points) to 18 s (bands at 1,528 k-points) on 16 vCPUs (AMD EPYC), summing to 57 s.", "BoltzTraP2, band interpolation and Boltzmann transport, 3 runs (10 atoms, 5 bands): from 4 s (198 irreducible k-points) to 12 s (1,528 irreducible k-points) on 4 vCPUs (AMD EPYC), summing to 21 s.", "Together these used 17 vCPU-minutes."]}}